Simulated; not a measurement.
{"formula": "BaAgB9O15", "space_group": "R3c", "property": "effective masses", "method": {"name": "r²SCAN without spin–orbit coupling or phonons, as the bare bands' conductivity masses, averaged over each edge's carriers at 300 K", "program": "The DFT code and BoltzTraP2 26.3.1", "known_error": "We have no test on bands as narrow as its holes', whose masses depend strongly on the functional, and whose real carriers often hop as small polarons, while in our tests the electrons' masses of 12 semiconductors were 8% off HSE06's."}, "notes": ["A carrier's mass is the harmonic mean over directions.", "The distance to the next band is the least at one k-point, among the states within 0.1 eV of the edge.", "A density-of-states mass gives the effective density of states at 300 K, and can lie under the conductivity mass where a band isn't parabolic.", "Values are capped at 50 mₑ. A heavier mass is only rough, and the interpolation's noise can make it far too light.", "The remaining notes are on the crystal's structure and ground state.", "r²SCAN puts Cu's and Ag's filled d levels too high, so such a compound's gap is typically 0.8 to 1.5 eV too narrow, and can close."], "values": {"electron_mass_mₑ": 0.9, "electron_masses_by_direction_mₑ": {"in the ab plane": 0.89, "along c": 0.91}, "electron_density_of_states_mass_mₑ": 0.87, "effective_density_of_conduction_states_at_300_K_per_cm3": 2e+19, "conduction_bottom_at": "Γ", "distance_to_the_next_conduction_band_eV": 0.58, "hole_mass_mₑ": "over 50", "hole_masses_by_direction_mₑ": {"in the ab plane": "over 50", "along c": "over 50"}, "hole_density_of_states_mass_mₑ": 26, "effective_density_of_valence_states_at_300_K_per_cm3": 3.3e+21, "valence_top_at": "Γ", "distance_to_the_next_valence_band_eV": 0.0}, "structure": {"cell": {"a": 11.238, "c": 17.462}, "sites": [["Ag", "6a", 0, 0, 0.009], ["Ba", "6a", 0, 0, 0.2153], ["B", "18b", 0.0539, 0.4504, 0.0374], ["B", "18b", 0.1075, 0.3351, 0.7636], ["B", "18b", 0.1188, 0.3804, 0.1528], ["O", "18b", 0.0082, 0.2522, 0.1481], ["O", "18b", 0.0866, 0.4097, 0.3804], ["O", "18b", 0.094, 0.5353, 0.976], ["O", "18b", 0.1507, 0.4744, 0.0936], ["O", "18b", 0.2041, 0.4272, 0.2143]], "relaxed_in": "r²SCAN", "starting_structure": "a guess, made by putting other elements into another crystal's structure, and relaxing or resizing it with learned potentials"}, "ground_state": {"method": "r²SCAN", "program": "dft", "energy_above_hull_meV_per_atom": 0, "magnetic_order": "none"}, "notes_on_the_results": {"notes": ["Holes, whose edge lies at Γ: 55 mₑ in the ab plane and 64 along c, with a harmonic mean of 58. Their density-of-states mass, with all bands and valleys, is 25.9 mₑ. Two bands meet at the edge, to within 5 meV."]}, "run_times": {"this_property": ["r²SCAN single point with band energies, 5 runs (52 atoms, 3×3×3 k-mesh): from 21 s (bands at 16 k-points) to 4.5 min (bands at 320 k-points) on 16 vCPUs (AMD EPYC), summing to 11 min.", "BoltzTraP2, band interpolation and Boltzmann transport (52 atoms, 6 bands, 94 irreducible k-points): 3 s on 4 vCPUs (AMD EPYC).", "Together these used 2.8 vCPU-hours."]}}